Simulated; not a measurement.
{"series": "Adsorption of N2O on β-Si₃N₄(0001)", "what_changes": "how the surface is ended", "about": "These values are gathered from the members' own records, and the series may have further members that aren't given here. A pair of members is compared in the methods that have both. The methods disagree on it if two put it in opposite orders, each by more than any stated margin, and it's otherwise too close to tell if one is within that margin. Signs are counted likewise. A percentage is null where the mean size is within the margin. Agreement between methods doesn't show that they're right.", "quantities": [{"quantity": "adsorption energy, in eV", "methods_and_checks": ["Plane-wave PAW DFT, with one adsorbate in a periodic slab's cell. A learned potential proposed the poses, r²SCAN+rVV10 relaxed the best, and the other functionals took its lowest structure, which they relaxed again on metals and left as it was elsewhere, so another form may be lower in them. Each value is for the lowest structure found in which the adsorbate stays whole, counted from the clean slab and the free adsorbate, and is negative for binding. A member that reacted in every start, or in effect in its lowest structure, is missing. Reactions weren't searched for and no barrier was calculated, so a member with no remark on a lower product may be only metastable too. Members can also differ in their cell, as each one's coverage shows, and unlike surfaces in their slab's thickness and in how fully they're ended."], "members": [{"member": "bare β-Si₃N₄(0001)", "note": "0.7 per nm²; O bonded to the surface's Si at 1.69 Å; counted from a metastable form of the clean slab; its class is unchecked against measurements", "r²SCAN+rVV10": -2.6, "rev-vdW-DF2": -2.42, "RPBE-D3": -1.95, "HSE06-D3": -2.65, "ωB97M-V": -2.67}, {"member": "β-Si₃N₄(0001) with 6.0 F and 6.0 NH per nm²", "note": "0.7 per nm²; no bond to the surface; its class is unchecked against measurements", "r²SCAN+rVV10": -0.26, "rev-vdW-DF2": -0.2, "RPBE-D3": -0.2, "HSE06-D3": -0.23, "ωB97M-V": -0.26}, {"member": "β-Si₃N₄(0001) with 6.0 NH₂ and 6.0 NH per nm²", "note": "0.7 per nm²; no bond to the surface; its class is unchecked against measurements", "r²SCAN+rVV10": -0.26, "rev-vdW-DF2": -0.2, "RPBE-D3": -0.23, "HSE06-D3": -0.24, "ωB97M-V": -0.27}, {"member": "β-Si₃N₄(0001) with 6.0 OH and 6.0 NH per nm²", "note": "0.7 per nm²; no bond to the surface; counted from a metastable form of the clean slab; its class is unchecked against measurements", "r²SCAN+rVV10": -0.28, "rev-vdW-DF2": -0.22, "RPBE-D3": -0.23, "HSE06-D3": -0.26, "ωB97M-V": -0.31}], "agreement": {"margin": 0.05, "all methods": {"on_each_member's_sign": {"agree": 4, "disagree": 0}, "on_each_pair's_order": {"agree": 3, "disagree": 0, "too_close_to_tell": 3}}, "rev-vdW-DF2 against r²SCAN+rVV10": {"on_each_member's_sign": {"agree": 4, "disagree": 0}, "on_each_pair's_order": {"agree": 3, "disagree": 0, "too_close_to_tell": 3}, "mean_difference": 0.09, "mean_absolute_difference_as_percent_of_the_mean_size": 10.6, "mean_absolute_difference_in_changes_between_members_as_percent_of_their_mean_size": 5.1}, "RPBE-D3 against r²SCAN+rVV10": {"on_each_member's_sign": {"agree": 4, "disagree": 0}, "on_each_pair's_order": {"agree": 3, "disagree": 0, "too_close_to_tell": 3}, "mean_difference": 0.198, "mean_absolute_difference_as_percent_of_the_mean_size": 23.2, "mean_absolute_difference_in_changes_between_members_as_percent_of_their_mean_size": 26.6}, "HSE06-D3 against r²SCAN+rVV10": {"on_each_member's_sign": {"agree": 4, "disagree": 0}, "on_each_pair's_order": {"agree": 3, "disagree": 0, "too_close_to_tell": 3}, "mean_difference": 0.005, "mean_absolute_difference_as_percent_of_the_mean_size": 3.5, "mean_absolute_difference_in_changes_between_members_as_percent_of_their_mean_size": 3.4}, "ωB97M-V against r²SCAN+rVV10": {"on_each_member's_sign": {"agree": 4, "disagree": 0}, "on_each_pair's_order": {"agree": 3, "disagree": 0, "too_close_to_tell": 3}, "mean_difference": -0.0275, "mean_absolute_difference_as_percent_of_the_mean_size": 3.2, "mean_absolute_difference_in_changes_between_members_as_percent_of_their_mean_size": 3.3}}}]}